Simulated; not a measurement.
{"formula": "TeS", "space_group": "P1", "property": "infrared spectrum", "method": {"name": "r²SCAN+rVV10, from the harmonic vibrations at Γ and the Born charges, with the response to a field in r²SCAN", "program": "dft", "known_error": "In our tests of r²SCAN on 200 measured infrared and Raman lines of 41 crystals, half of the frequencies were within 1.6% and nine in ten within 7%, soft ones worst, but no intensity was compared with a measurement."}, "notes": ["By symmetry, the optical modes are 15A, seen in both Raman and infrared spectra.", "Only a few kinds of bond are examined in naming a mode's motion, so it may also stretch others.", "The lines are at their harmonic, transverse frequencies. Stability away from Γ wasn't calculated. Intensities are areas, averaged over directions and for a mole of the formula as it's written. A relative one has the largest as 100. Only the main shares of the kinetic energy are given.", "The values leave out spin–orbit coupling.", "The remaining notes are on the crystal's structure and ground state.", "Without spin–orbit coupling, a narrow gap in r²SCAN+rVV10 of a compound of Sb, Te, Hg or Tl can be too wide as well as too narrow.", "With spin–orbit coupling a gap in r²SCAN+rVV10 is usually too narrow, so it needn't be nearer the real one than the gap without."], "caution": "Some of these results are doubtful; see the notes after them.", "structure": {"cell": {"a": 4.274, "b": 4.384, "c": 10.332, "alpha": 89.4, "beta": 89.12, "gamma": 62.41}, "sites": [["Te", "1a", 0, 0, 0], ["Te", "1a", 0.0013, 1.0016, 0.524], ["Te", "1a", 0.7335, 0.7283, 0.3352], ["S", "1a", 0.5356, 0.1928, 0.1678], ["S", "1a", 0.5262, 0.2045, 0.6948], ["S", "1a", 0.725, 0.8136, 0.8319]], "relaxed_in": "r²SCAN+rVV10", "starting_structure": "a guess, made by putting other elements into another crystal's structure, and relaxing or resizing it with learned potentials"}, "values": {"infrared_active_lines": 15, "strongest_line_cm-1": 168, "its_intensity_km_per_mol": 60.2, "total_intensity_km_per_mol": 296, "highest_polar_longitudinal_frequency_cm-1": 422, "lines": [{"frequency_cm-1": 50, "symmetry": "A", "relative_intensity": 6, "raman_active": true, "kinetic_energy": "Te 90%", "motion": "bends Te₃S₃ groups"}, {"frequency_cm-1": 56, "symmetry": "A", "relative_intensity": 3, "raman_active": true, "kinetic_energy": "Te 87%", "motion": "bends Te₃S₃ groups"}, {"frequency_cm-1": 74, "symmetry": "A", "relative_intensity": 16, "raman_active": true, "kinetic_energy": "Te 70%, S 30%", "motion": "turns Te₃S₃ groups"}, {"frequency_cm-1": 97, "symmetry": "A", "relative_intensity": 9, "raman_active": true, "kinetic_energy": "Te 86%", "motion": "turns Te₃S₃ groups"}, {"frequency_cm-1": 110, "symmetry": "A", "relative_intensity": 31, "raman_active": true, "kinetic_energy": "Te 89%", "motion": "bends Te₃S₃ groups"}, {"frequency_cm-1": 121, "symmetry": "A", "relative_intensity": 39, "raman_active": true, "kinetic_energy": "S 53%, Te 47%"}, {"frequency_cm-1": 150, "symmetry": "A", "relative_intensity": 8, "raman_active": true, "kinetic_energy": "Te 63%, S 37%", "motion": "bends Te₃S₃ groups"}, {"frequency_cm-1": 159, "symmetry": "A", "relative_intensity": 91, "raman_active": true, "kinetic_energy": "S 72%, Te 28%", "motion": "bends Te₃S₃ groups"}, {"frequency_cm-1": 168, "symmetry": "A", "relative_intensity": 100, "raman_active": true, "kinetic_energy": "S 73%, Te 27%", "motion": "bends Te₃S₃ groups"}, {"frequency_cm-1": 194, "symmetry": "A", "relative_intensity": 16, "raman_active": true, "kinetic_energy": "S 78%, Te 22%", "motion": "bends Te₃S₃ groups"}, {"frequency_cm-1": 255, "symmetry": "A", "relative_intensity": 33, "raman_active": true, "kinetic_energy": "S 88%", "motion": "stretches Te–S"}, {"frequency_cm-1": 260, "symmetry": "A", "relative_intensity": 97, "raman_active": true, "kinetic_energy": "S 85%, Te 15%", "motion": "stretches Te–S"}, {"frequency_cm-1": 275, "symmetry": "A", "relative_intensity": 2, "raman_active": true, "kinetic_energy": "S 84%, Te 16%", "motion": "stretches Te–S"}, {"frequency_cm-1": 299, "symmetry": "A", "relative_intensity": 23, "raman_active": true, "kinetic_energy": "S 93%", "motion": "stretches Te–S symmetrically"}, {"frequency_cm-1": 421, "symmetry": "A", "relative_intensity": 17, "raman_active": true, "kinetic_energy": "S 100%", "motion": "stretches S–S"}]}, "ground_state": {"method": "r²SCAN+rVV10", "program": "dft", "energy_above_hull_meV_per_atom": 38, "magnetic_order": "none"}, "notes_on_the_results": {"notes": ["The second strongest line, at 260 cm⁻¹, is 97% as strong as the strongest, so a small error could make them change places.", "The Born charges, as means over directions and each element's atoms, are 1.09 for Te and −1.09 for S. A line's dipole needn't follow from the mean Born charges, since their principal values run from −1.63 to 3.82 for Te and from −2.22 to 0.46 for S."]}, "run_times": {"this_property": ["r²SCAN+rVV10 finite-difference Γ-point phonons with their ground state (6 atoms, 140 k-points): 1.7 min on 16 vCPUs (AMD EPYC).", "r²SCAN DFPT permittivity and Born charges with their ground state (6 atoms, 140 k-points, further k-points of its own for the field's response): 63 s on 16 vCPUs (AMD EPYC).", "Together these used 43 vCPU-minutes."]}}